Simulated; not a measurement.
{"formula": "Li3AuGa2", "space_group": "I4_1/amd", "property": "Bader charges", "method": {"name": "r²SCAN, with Bader's analysis of the density", "program": "our DFT code", "known_error": "In our tests on over 100 crystals, our DFT code's and VASP's mean charges of an element differed by 0.01 e in the median, and by about 0.3 e at most, in perchlorates, where our DFT code's match a calculation with all the electrons."}, "notes": ["A Bader charge is not an oxidation state: in a salt it's usually smaller, and in an alloy it also counts how the atoms share the space.", "Our own script averages the atoms' charges, and gives any maximum of the density on a bond between two like atoms of a non-metal or metalloid to those atoms.", "Electrons between the atoms, as in an electride, count as an atom's unless the density has a maximum there.", "The values leave out spin–orbit coupling."], "values": {"mean_charges_e": {"Li": 0.85, "Au": -1.62, "Ga": -0.47}, "mean_basin_volumes_Å3": {"Li": 3.5, "Au": 31.7, "Ga": 22.9}}, "structure": {"origin_choice": 2, "cell": {"a": 4.346, "c": 18.632}, "sites": [["Li", "4a", 0, 0.75, 0.125], ["Li", "8e", 0, 0.25, 0.2081], ["Au", "4b", 0, 0.25, 0.375], ["Ga", "8e", 0, 0.25, 0.042]], "relaxed_in": "r²SCAN", "starting_structure": "a guess, made by putting other elements into another crystal's structure, and relaxing or resizing it with learned potentials"}, "ground_state": {"method": "r²SCAN", "program": "our DFT code", "energy_above_hull_meV_per_atom": 0, "magnetic_order": "none"}, "run_times": {"this_property": ["Our DFT code, r²SCAN single point with Bader charges (12 atoms, 512 k-points): 20 s on 4 vCPUs (Intel Xeon)."]}}